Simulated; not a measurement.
{"material": "I-42m Cu₂CdSnS₄(001) on Fm-3m LaN(100)", "family": "junctions of semiconductors and insulators", "design": {"substrate": "LaN", "film": "Cu2CdSnS4", "fit": 1}, "method": "One abrupt interface between two stoichiometric slabs in vacuum, at 0 K, with the film strained to the substrate. Indices are on the axes of each space group's standard setting. Each crystal was relaxed beforehand in r²SCAN+rVV10 in VASP. The learned potential PET-MAD ranked its faces and endings, and with D3 chose the arrangement, and but for magnetic metals and some other magnets set the film's thinning and inner displacements and each slab's far face, which DFT holds as they are. r²SCAN+rVV10 in our DFT code (PAW, 480 eV, dipole correction) relaxed up to 6 Å on each side of the interface, and the same atoms of each slab alone, for up to three pairs of endings. The values are those of the pair with the highest work of separation less the cost of its two cuts, which is the potential's less what the bare slabs gain in DFT. Band edges are those of the unstrained bulk crystals in HSE06, plus any spin–orbit shift from r²SCAN in VASP, lined up by the atoms' potentials in each slab's middle, and followed to the interface along any field there.", "check_against_measurements": {"summary": "The valence offsets were compared with published measurements on 103 pairs, whatever face was measured, and the conduction offsets on 40, many of them derived from measured gaps. They were 0.91 and 0.93 eV off (root mean square). Half of the valence offsets were within 0.38 eV, but 19 missed by over 1 eV, and the worst by 3.9 eV. Sorted afterwards, those with a face that is said to be made neutral by a partly filled plane, or with a warning of a field, did no better than predicting no change, and those with a gap of over 6 eV were about 1.2 eV off. The work and the dipole are unchecked. About a fifth of the library was added after this comparison: most of its magnets, ordered alloys and semimetals, every crystal of over 24 atoms, and those with Pr, Nd or a noble gas.", "properties": {"valence offset": {"bar": "missed, with a mean error in a change of 0.92 eV, against a bar of 0.35 and 1.76 for predicting no change", "least_change_taken_as_resolved": "0.95 eV"}, "conduction offset": {"bar": "missed, with a mean error in a change of 0.70 eV, against a bar of 0.35 and 1.42 for predicting no change", "least_change_taken_as_resolved": "0.95 eV"}}}, "warnings": ["Nothing tests how far the two crystals would react in time, or whether this interface could be grown. Other faces, endings or oxygen contents can give very different values."], "caution": "Some of these results are doubtful; see the notes after them.", "substrate": {"formula": "LaN", "space_group": "Fm-3m", "lattice_lengths_A": [5.29, 5.29, 5.29], "face": "(100)", "cells_in_the_ending": 1, "outer_planes_before_relaxing": "LaN, LaN at 2.6 Å", "on_the_relaxed_bare_face": "each element's outermost atom lies at a depth of 0.0 Å for La and 0.2 Å for N", "hse06_gap_eV": 0.64, "r2scan_rvv10_gap_without_spin_orbit_coupling_eV": 0.13, "spin_orbit_coupling_included": true, "bare_ionisation_energy_eV": 3.44, "bare_electron_affinity_eV": 2.8}, "film": {"formula": "Cu2CdSnS4", "space_group": "I-42m", "lattice_lengths_A": [5.559, 5.559, 10.857], "face": "(001)", "cells_in_the_ending": 1, "outer_planes_before_relaxing": "Cu, S₂ at 1.2 Å, CdSn at 2.7 Å (the cut goes through a plane of Cu₂, and leaves it partly filled, with Cu)", "on_the_relaxed_bare_face": "each element's outermost atom lies at a depth of 0.0 Å for Cu, 0.1 Å for S, 1.7 Å for Cd and 1.7 Å for Sn", "note": "The lattice lengths are the unstrained crystal's, and the bare levels the strained film's.", "hse06_gap_eV": 1.07, "r2scan_rvv10_gap_without_spin_orbit_coupling_eV": 0.29, "spin_orbit_coupling_included": true, "bare_ionisation_energy_eV": 5.52, "bare_electron_affinity_eV": 4.45}, "fit": "1 cell of Cu₂CdSnS₄(001) on 2 of LaN(100), with [100] along [001], in 28.0 Å² and 76 atoms; the film is strained by −4.8% and −4.8% in the plane and +6.6% along its normal", "values": {"valence_offset_eV": -0.64, "conduction_offset_eV": -0.21, "work_of_separation_J_per_m2": 1.28, "shortest_distance_across_A": 1.93, "interface_dipole_eV": 1.45, "alignment": "staggered (type II), with the lower conduction edge in Cu₂CdSnS₄ and the higher valence edge in LaN"}, "standard_errors": {"valence_offset_eV": 0.2, "conduction_offset_eV": 0.2, "interface_dipole_eV": 0.2}, "definitions": {"valence_offset_eV": "The film's valence edge less the substrate's.", "conduction_offset_eV": "The film's conduction edge less the substrate's.", "work_of_separation_J_per_m2": "The energy to part the interface into two relaxed slabs, with the film still strained.", "shortest_distance_across_A": "The shortest distance between an atom of the substrate and one of the film.", "interface_dipole_eV": "How far joining raises the film's levels against the substrate's, from where a common vacuum level puts them.", "standard_errors": "Rough allowances for tied endings, a field in a slab, charge in r²SCAN's bands or a semimetal's gap on the k-mesh. They aren't statistical, and leave out the method's own error."}, "search": ["the learned potential PET-MAD, with D3's dispersion, relaxed 32 placings, and has a work of separation of 1.41 J/m² for this one", "LaN ends, before relaxing and in one cell of its face, in LaN, LaN at 2.6 Å", "Cu₂CdSnS₄ ends, before relaxing and in one cell of its face, in Cu, S₂ at 1.2 Å, CdSn at 2.7 Å (the cut goes through a plane of Cu₂, and leaves it partly filled, with Cu)"], "other_endings": [], "bonding": "shortest distance across 1.93 Å (Cu–N, the film's atom first); contacts within 1.17 times their covalent radii and 0.7 Å of both atoms' shortest: Cu–N 3.6 per nm² at 1.93 Å, S–La 14.3 per nm² at 3.25–3.58 Å", "structure": {"cell_A": [[3.741, 3.741, 0.0], [-3.741, 3.741, 0.0], [0.0, 0.0, 64.0]], "symbols": "La N La N La N La N La N La N La N La N La N La N La N La N La N La N La N La N La N La N Cu S S Cd Sn S S Cu Cu S S Cd Sn S S Cu Cu S S Cd Sn S S Cu Cu S S Cd Sn S S Cu Cu S S Cd Sn S S Cu", "substrate_atoms": 36, "positions_from_the_learned_potential_A": [[0.0, 0.0, 6.92], [-1.88, 5.6, 7.02], [-1.87, 5.61, 9.45], [3.74, 3.74, 9.37], [-3.74, 3.74, 12.04], [-1.87, 5.61, 12.04], [1.87, 1.87, 14.69], [0.0, 0.0, 14.69], [0.0, 0.0, 17.33], [1.87, 1.87, 17.33], [-1.87, 5.61, 19.98], [-3.74, 3.74, 19.98], [0.0, 0.0, 22.62], [-1.87, 5.61, 22.62], [-1.85, 5.61, 25.21], [0.01, 7.47, 25.25], [-3.68, 3.77, 27.82], [1.64, 1.88, 27.57], [0.0, 3.74, 6.92], [1.86, 5.6, 7.02], [-1.87, 1.87, 9.45], [-0.0, 3.74, 9.37], [0.0, 3.74, 12.04], [1.87, 5.61, 12.04], [-1.87, 1.87, 14.69], [0.0, 3.74, 14.69], [0.0, 3.74, 17.33], [-1.87, 1.87, 17.33], [-1.87, 1.87, 19.98], [0.0, 3.74, 19.98], [0.0, 3.74, 22.62], [-1.87, 1.87, 22.62], [-1.86, 1.87, 25.22], [0.0, 3.76, 25.26], [0.05, 3.7, 27.77], [1.82, 5.61, 27.66], [-1.64, 1.89, 57.08], [-0.0, 5.71, 56.96], [0.45, 1.8, 56.96], [0.23, 3.76, 55.39], [-3.51, 3.75, 55.35], [2.14, 3.77, 53.74], [-1.69, 3.75, 53.74], [-1.64, 5.63, 52.48], [-1.64, 1.89, 52.47], [0.23, 1.94, 51.18], [0.23, 5.58, 51.17], [-3.51, 3.76, 49.57], [0.23, 3.76, 49.57], [-1.59, 3.77, 47.97], [2.05, 3.76, 47.97], [-1.64, 1.89, 46.68], [-1.64, 5.64, 46.68], [0.23, 5.68, 45.39], [0.23, 1.84, 45.38], [0.23, 3.76, 43.78], [-3.51, 3.76, 43.78], [2.15, 3.77, 42.18], [-1.7, 3.76, 42.18], [-1.64, 5.63, 40.89], [-1.64, 1.9, 40.89], [0.23, 1.94, 39.6], [0.23, 5.58, 39.6], [-3.51, 3.76, 37.99], [0.23, 3.76, 38.0], [-1.59, 3.77, 36.39], [2.05, 3.76, 36.39], [-1.63, 1.89, 35.11], [-1.63, 5.63, 35.1], [0.24, 5.67, 33.82], [0.24, 1.88, 33.82], [0.2, 3.78, 32.17], [-3.53, 3.78, 32.27], [2.16, 3.63, 30.62], [-1.75, 3.81, 30.61], [-1.81, 1.84, 29.57]], "relaxed_positions_A": [[0.0, 0.0, 6.92], [-1.88, 5.6, 7.02], [-1.87, 5.61, 9.45], [3.74, 3.74, 9.37], [-3.74, 3.74, 12.04], [-1.87, 5.61, 12.04], [1.87, 1.87, 14.69], [0.0, 0.0, 14.69], [0.0, 0.0, 17.33], [1.87, 1.87, 17.33], [-1.87, 5.61, 19.98], [-3.74, 3.74, 19.98], [0.0, 0.0, 22.62], [-1.87, 5.61, 22.62], [-1.84, 5.62, 25.27], [0.0, 7.45, 25.32], [-3.68, 3.78, 27.89], [1.56, 1.88, 27.62], [0.0, 3.74, 6.92], [1.86, 5.6, 7.02], [-1.87, 1.87, 9.45], [-0.0, 3.74, 9.37], [0.0, 3.74, 12.04], [1.87, 5.61, 12.04], [-1.87, 1.87, 14.69], [0.0, 3.74, 14.69], [0.0, 3.74, 17.33], [-1.87, 1.87, 17.33], [-1.87, 1.87, 19.98], [0.0, 3.74, 19.98], [0.0, 3.74, 22.62], [-1.87, 1.87, 22.62], [-1.85, 1.87, 25.28], [0.0, 3.77, 25.36], [0.05, 3.71, 27.85], [1.8, 5.6, 27.74], [-1.62, 1.88, 57.18], [0.02, 5.7, 57.07], [0.48, 1.8, 57.07], [0.26, 3.75, 55.5], [-3.49, 3.75, 55.45], [2.17, 3.76, 53.85], [-1.66, 3.75, 53.85], [-1.61, 5.62, 52.59], [-1.62, 1.88, 52.57], [0.25, 1.94, 51.28], [0.26, 5.57, 51.28], [-3.48, 3.76, 49.68], [0.26, 3.75, 49.68], [-1.56, 3.76, 48.07], [2.07, 3.76, 48.07], [-1.61, 1.89, 46.78], [-1.62, 5.63, 46.79], [0.25, 5.68, 45.5], [0.26, 1.83, 45.49], [0.26, 3.76, 43.89], [-3.48, 3.75, 43.89], [2.18, 3.76, 42.28], [-1.67, 3.76, 42.29], [-1.61, 5.63, 41.0], [-1.62, 1.89, 41.0], [0.25, 1.94, 39.71], [0.26, 5.57, 39.7], [-3.48, 3.76, 38.1], [0.26, 3.75, 38.1], [-1.56, 3.76, 36.5], [2.07, 3.76, 36.5], [-1.61, 1.89, 35.22], [-1.61, 5.63, 35.21], [0.27, 5.65, 33.92], [0.26, 1.87, 33.94], [0.24, 3.75, 32.28], [-3.51, 3.76, 32.37], [2.21, 3.63, 30.72], [-1.73, 3.82, 30.73], [-1.82, 1.85, 29.66]], "largest_force_eV_per_A": 0.022}, "notes_on_the_results": {"known_limit": "Our DFT code often warns that a k-mesh, which is shifted off Γ, lacks the crystal's symmetry. For 107 bulk crystals with that warning, the HSE06 gaps were within 0.1 eV of VASP's. Its effect on the slabs is untested. ", "warnings": ["Cu₂CdSnS₄'s bare levels, and so the dipole, are those of its partly filled plane, and may be far from a real surface's. So may the line-up, where the crystals hardly bond.", "In r²SCAN's narrower gaps the two crystals' bands overlap, so charge that passes between them may make the offsets too small."]}, "run_times": ["structure search with the learned potential PET-MAD and D3 (76 atoms): 169 s on 16 vCPUs (AMD EPYC).", "r²SCAN+rVV10 potentials and edges of a bulk crystal in our DFT code, 2 runs (2 to 8 atoms): 3 to 5 s each on 16 vCPUs (AMD EPYC).", "HSE06 band edges of a bulk crystal in our DFT code, 2 runs (2 to 8 atoms): 4 to 10 s each on 16 vCPUs (AMD EPYC).", "r²SCAN+rVV10 relaxation of a slab in our DFT code, 3 runs (36 to 76 atoms): 55 to 684 s each on 16 vCPUs (AMD EPYC, Intel Xeon).", "r²SCAN+rVV10 single point of a slab in our DFT code, 3 runs (36 to 76 atoms): 19 to 157 s each on 16 vCPUs (AMD EPYC, Intel Xeon)."]}